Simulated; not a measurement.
{"material": "Pa-3 RuSe₂(100) on Pna2₁ BiInO₃(110)", "family": "junctions of semiconductors and insulators", "design": {"substrate": "BiInO3", "film": "RuSe2", "fit": 1}, "method": "One abrupt interface between two stoichiometric slabs in vacuum, at 0 K, with the film strained to the substrate. Indices are on the axes of each space group's standard setting. Each crystal was relaxed beforehand in r²SCAN+rVV10 in VASP. The learned potential PET-MAD ranked its faces and endings, and with D3 chose the arrangement, and but for magnetic metals and some other magnets set the film's thinning and inner displacements and each slab's far face, which DFT holds as they are. r²SCAN+rVV10 in our DFT code (PAW, 480 eV, dipole correction) relaxed up to 6 Å on each side of the interface, and the same atoms of each slab alone, for up to three pairs of endings. The values are those of the pair with the highest work of separation less the cost of its two cuts, which is the potential's. Band edges are those of the unstrained bulk crystals in HSE06, plus any spin–orbit shift, lined up by the atoms' potentials in each slab's middle, and followed to the interface along any field there. The spin–orbit shifts of BiInO₃ are HSE06's own, on that build. They're how far the whole zone's edges move, against the mean potential, when the coupling is turned on. The spin–orbit shifts of RuSe₂ are from r²SCAN in VASP.", "check_against_measurements": {"summary": "The valence offsets were compared with published measurements on 103 pairs, whatever face was measured, and the conduction offsets on 40, many of them derived from measured gaps. They were 0.91 and 0.93 eV off (root mean square). Half of the valence offsets were within 0.38 eV, but 19 missed by over 1 eV, and the worst by 3.9 eV. Sorted afterwards, those with a face that is said to be made neutral by a partly filled plane, or with a warning of a field, did no better than predicting no change, and those with a gap of over 6 eV were about 1.2 eV off. The work and the dipole are unchecked. About a fifth of the library was added after this comparison: most of its magnets, ordered alloys and semimetals, every crystal of over 24 atoms, and those with Pr, Nd or a noble gas.", "properties": {"valence offset": {"bar": "missed, with a mean error in a change of 0.92 eV, against a bar of 0.35 and 1.76 for predicting no change", "least_change_taken_as_resolved": "0.95 eV"}, "conduction offset": {"bar": "missed, with a mean error in a change of 0.70 eV, against a bar of 0.35 and 1.42 for predicting no change", "least_change_taken_as_resolved": "0.95 eV"}}}, "warnings": ["Nothing tests how far the two crystals would react in time, or whether this interface could be grown. Other faces, endings or oxygen contents can give very different values."], "caution": "Some of these results are doubtful; see the notes after them.", "substrate": {"formula": "BiInO3", "space_group": "Pna2_1", "lattice_lengths_A": [5.972, 5.618, 8.322], "face": "(110)", "cells_in_the_ending": 1, "outer_planes_before_relaxing": "BiO₂, Bi at 0.5 Å, O₂ at 1.6 Å, O₂ at 1.9 Å (the cut goes through a plane of Bi₂O₄, and leaves it partly filled, with BiO₂)", "on_the_relaxed_bare_face": "each element's outermost atom lies at a depth of 0.0 Å for Bi, 0.5 Å for O and 2.2 Å for In", "hse06_gap_eV": 3.68, "r2scan_rvv10_gap_without_spin_orbit_coupling_eV": 3.42, "spin_orbit_coupling_included": true, "bare_ionisation_energy_eV": 6.15, "bare_electron_affinity_eV": 2.47}, "film": {"formula": "RuSe2", "space_group": "Pa-3", "lattice_lengths_A": [5.957, 5.957, 5.957], "face": "(100)", "cells_in_the_ending": 1, "outer_planes_before_relaxing": "Se₂, Ru₂ at 0.7 Å, Se₂ at 1.4 Å, Se₂ at 3.0 Å", "on_the_relaxed_bare_face": "each element's outermost atom lies at a depth of 0.0 Å for Se and 0.8 Å for Ru", "note": "The lattice lengths are the unstrained crystal's, and the bare levels the strained film's.", "hse06_gap_eV": 1.22, "r2scan_rvv10_gap_without_spin_orbit_coupling_eV": 0.47, "spin_orbit_coupling_included": true, "bare_ionisation_energy_eV": 5.94, "bare_electron_affinity_eV": 4.71}, "fit": "2 cells of RuSe₂(100) on 1 of BiInO₃(110), with [01-1] along [1-10], in 68.2 Å² and 196 atoms; the film is strained by −1.2% and −2.7% in the plane and +0.9% along its normal", "values": {"valence_offset_eV": 0.88, "conduction_offset_eV": -1.57, "work_of_separation_J_per_m2": 0.61, "shortest_distance_across_A": 2.49, "interface_dipole_eV": 0.67, "alignment": "straddling (type I), with the lower conduction edge in RuSe₂ and the higher valence edge in RuSe₂"}, "standard_errors": {}, "definitions": {"valence_offset_eV": "The film's valence edge less the substrate's.", "conduction_offset_eV": "The film's conduction edge less the substrate's.", "work_of_separation_J_per_m2": "The energy to part the interface into two relaxed slabs, with the film still strained.", "shortest_distance_across_A": "The shortest distance between an atom of the substrate and one of the film.", "interface_dipole_eV": "How far joining raises the film's levels against the substrate's, from where a common vacuum level puts them."}, "search": ["the learned potential PET-MAD, with D3's dispersion, relaxed 96 placings of 3 pairs of endings, and has a work of separation of 0.57 J/m² for this one", "BiInO₃ ends, before relaxing and in one cell of its face, in BiO₂, Bi at 0.5 Å, O₂ at 1.6 Å, O₂ at 1.9 Å (the cut goes through a plane of Bi₂O₄, and leaves it partly filled, with BiO₂)", "RuSe₂ ends, before relaxing and in one cell of its face, in Se₂, Ru₂ at 0.7 Å, Se₂ at 1.4 Å, Se₂ at 3.0 Å"], "other_endings": ["in the same DFT with BiInO₃ ending in Bi₂O₂, O₂ at 1.4 Å, O₂ at 1.7 Å, In₄O at 2.1 Å (the cut goes through a plane of Bi₄O₄, and leaves it partly filled, with Bi₂O₂), which ranks 0.05 J/m² behind: valence offset +1.24 eV, conduction offset −1.21 eV, dipole +0.94 eV and work of separation 0.65 J/m², with a bare ionisation energy of 6.25 eV for BiInO₃ and Ru–O nearest across (its joined cell's furthest atom, of O, moved 0.57 Å)", "in the same DFT with BiInO₃ ending in Bi₂O₂, O₂ at 1.4 Å, O₂ at 1.7 Å, In₄O at 2.1 Å (the cut goes through a plane of Bi₄O₄, and leaves it partly filled, with Bi₂O₂), which ranks 0.07 J/m² behind: valence offset +0.53 eV, conduction offset −1.92 eV, dipole +0.54 eV and work of separation 0.51 J/m², with a bare ionisation energy of 5.93 eV for BiInO₃ and Ru–O nearest across (its joined cell's furthest atom, of Bi, moved 0.58 Å)"], "bonding": "shortest distance across 2.49 Å (Ru–O, the film's atom first); contacts within 1.17 times their covalent radii and 0.7 Å of both atoms' shortest: Ru–Bi 2.9 per nm² at 2.62–2.99 Å, Se–Bi 1.5 per nm² at 3.08 Å", "structure": {"cell_A": [[8.199, 0.0, 0.0], [0.0, 8.322, 0.0], [0.0, 0.0, 60.48]], "symbols": "Bi O O Bi O O O O In In In In O O O O Bi Bi O O O O Bi Bi O O O O In In In In O O O O Bi Bi O O O O Bi Bi O O O O In In In In O O O O Bi Bi O O O O Bi Bi O O O O In In In In O O O O Bi Bi O O O O Bi Bi O O O O In In In In O O O O Bi O O Bi Se Se Ru Ru Se Se Se Se Ru Ru Se Se Se Se Ru Ru Se Se Se Se Ru Ru Se Se Se Se Ru Ru Se Se Se Se Ru Ru Se Se Se Se Ru Ru Se Se Se Se Ru Ru Se Se Se Se Ru Ru Se Se Se Se Ru Ru Se Se Se Se Ru Ru Se Se Se Se Ru Ru Se Se Se Se Ru Ru Se Se Se Se Ru Ru Se Se Se Se Ru Ru Se Se Se Se Ru Ru Se Se", "substrate_atoms": 100, "positions_from_the_learned_potential_A": [[1.8, 0.42, 7.75], [2.71, 2.17, 8.23], [8.11, 0.91, 8.25], [5.14, 3.82, 8.7], [5.2, 5.98, 9.46], [7.08, 3.94, 9.54], [5.28, 1.86, 9.71], [2.56, 8.06, 9.72], [3.18, 6.12, 10.27], [7.41, 1.82, 9.97], [7.22, 5.97, 10.23], [3.12, 1.9, 10.24], [3.71, 3.99, 10.4], [1.12, 5.63, 10.69], [7.46, 8.0, 10.9], [1.08, 1.94, 11.01], [1.2, 8.31, 12.0], [5.44, 0.09, 12.01], [6.73, 5.35, 12.23], [6.5, 1.95, 12.24], [3.81, 6.12, 12.3], [3.48, 1.27, 12.27], [4.82, 4.16, 12.5], [0.74, 4.21, 12.42], [0.89, 6.14, 13.6], [2.68, 3.88, 13.61], [0.85, 1.2, 13.87], [6.38, 8.03, 14.0], [7.02, 6.02, 14.28], [2.92, 1.86, 14.28], [2.93, 6.02, 14.28], [7.02, 1.86, 14.28], [7.67, 3.87, 14.56], [4.99, 5.37, 14.69], [3.16, 8.03, 14.94], [4.95, 1.94, 15.0], [5.1, 8.31, 16.08], [1.01, 8.31, 16.09], [2.39, 5.37, 16.28], [2.08, 1.94, 16.31], [7.62, 6.1, 16.34], [7.3, 1.2, 16.37], [0.49, 4.15, 16.56], [4.6, 4.15, 16.57], [4.75, 6.1, 17.65], [6.54, 3.87, 17.71], [4.7, 1.2, 17.96], [2.03, 8.03, 18.09], [2.67, 6.02, 18.37], [6.77, 1.86, 18.37], [6.78, 6.02, 18.37], [2.67, 1.86, 18.37], [3.32, 3.87, 18.65], [0.64, 5.37, 18.78], [7.01, 8.03, 19.03], [0.6, 1.94, 19.09], [0.75, 8.31, 20.17], [4.86, 8.31, 20.18], [6.24, 5.37, 20.37], [5.93, 1.94, 20.4], [3.27, 6.1, 20.44], [2.95, 1.2, 20.46], [4.34, 4.15, 20.65], [0.25, 4.15, 20.66], [0.4, 6.1, 21.74], [2.19, 3.87, 21.8], [0.35, 1.2, 22.06], [5.88, 8.03, 22.19], [6.52, 6.02, 22.46], [2.42, 1.86, 22.46], [2.43, 6.02, 22.46], [6.52, 1.86, 22.47], [7.17, 3.87, 22.74], [4.49, 5.37, 22.87], [2.65, 8.06, 23.12], [4.45, 1.98, 23.15], [4.64, 0.1, 24.38], [0.48, 8.29, 24.23], [1.85, 5.54, 24.49], [1.51, 1.96, 24.47], [7.14, 6.15, 24.49], [6.76, 1.17, 24.53], [8.19, 4.2, 24.64], [4.06, 4.1, 24.63], [4.26, 5.97, 25.78], [6.09, 3.82, 25.33], [4.16, 1.53, 26.09], [1.55, 8.12, 26.48], [2.23, 6.07, 26.59], [6.18, 2.04, 26.6], [6.21, 5.82, 26.57], [2.05, 1.87, 26.51], [2.56, 3.84, 26.98], [0.08, 5.96, 27.16], [6.33, 7.98, 27.07], [8.16, 1.78, 27.3], [8.14, 7.99, 28.06], [5.69, 3.98, 27.8], [3.25, 6.15, 28.48], [3.83, 4.17, 28.65], [3.75, 4.04, 52.73], [6.89, 3.06, 52.71], [1.71, 0.89, 51.84], [5.89, 0.98, 51.84], [3.77, 2.05, 51.31], [0.66, 3.04, 51.3], [2.68, 5.15, 49.7], [5.79, 4.16, 49.7], [3.73, 7.24, 48.98], [3.73, 3.08, 48.98], [4.79, 1.0, 48.24], [1.68, 2.0, 48.24], [3.73, 4.07, 46.7], [6.85, 3.08, 46.7], [1.68, 1.0, 45.97], [5.78, 1.0, 45.97], [3.74, 2.09, 45.24], [0.61, 3.08, 45.24], [2.66, 5.16, 43.7], [5.79, 4.17, 43.7], [3.74, 7.24, 42.97], [3.73, 3.08, 42.96], [4.81, 1.0, 42.23], [1.68, 1.98, 42.23], [3.73, 4.07, 40.69], [6.85, 3.08, 40.69], [1.68, 1.0, 39.96], [5.78, 1.0, 39.96], [3.74, 2.09, 39.23], [0.61, 3.08, 39.23], [2.66, 5.16, 37.68], [5.79, 4.17, 37.69], [3.74, 7.24, 36.96], [3.73, 3.08, 36.95], [4.81, 1.0, 36.22], [1.68, 1.98, 36.22], [3.74, 4.07, 34.68], [6.84, 3.08, 34.68], [1.69, 0.99, 33.94], [5.79, 0.99, 33.94], [3.75, 2.08, 33.23], [0.62, 3.07, 33.23], [2.67, 5.12, 31.68], [5.84, 4.14, 31.65], [3.83, 7.2, 31.0], [3.77, 3.01, 31.03], [4.88, 1.0, 30.16], [1.69, 1.96, 30.22], [7.85, 8.2, 52.73], [2.79, 7.22, 52.71], [5.8, 5.05, 51.84], [1.79, 5.14, 51.84], [7.87, 6.21, 51.31], [4.76, 7.2, 51.3], [6.78, 0.99, 49.7], [1.69, 8.32, 49.7], [7.83, 3.08, 48.98], [7.83, 7.24, 48.98], [0.69, 5.16, 48.24], [5.78, 6.16, 48.24], [7.83, 8.23, 46.7], [2.75, 7.24, 46.7], [5.78, 5.16, 45.97], [1.68, 5.16, 45.97], [7.83, 6.26, 45.24], [4.71, 7.24, 45.24], [6.76, 1.0, 43.7], [1.69, 0.01, 43.7], [7.83, 3.08, 42.97], [7.83, 7.24, 42.96], [0.71, 5.16, 42.23], [5.78, 6.14, 42.23], [7.83, 8.23, 40.69], [2.75, 7.24, 40.69], [5.78, 5.16, 39.96], [1.68, 5.16, 39.96], [7.83, 6.26, 39.23], [4.71, 7.24, 39.23], [6.76, 1.0, 37.68], [1.69, 0.01, 37.69], [7.83, 3.08, 36.96], [7.83, 7.24, 36.95], [0.71, 5.16, 36.22], [5.78, 6.14, 36.22], [7.83, 8.23, 34.67], [2.75, 7.24, 34.68], [5.79, 5.16, 33.94], [1.68, 5.15, 33.95], [7.85, 6.26, 33.19], [4.72, 7.25, 33.19], [6.81, 0.97, 31.61], [1.74, 8.31, 31.62], [7.93, 3.05, 31.08], [7.9, 7.17, 30.99], [0.74, 5.09, 30.24], [5.85, 6.14, 30.24]], "relaxed_positions_A": [[1.8, 0.42, 7.75], [2.71, 2.17, 8.23], [8.11, 0.91, 8.25], [5.14, 3.82, 8.7], [5.2, 5.98, 9.46], [7.08, 3.94, 9.54], [5.28, 1.86, 9.71], [2.56, 8.06, 9.72], [3.18, 6.12, 10.27], [7.41, 1.82, 9.97], [7.22, 5.97, 10.23], [3.12, 1.9, 10.24], [3.71, 3.99, 10.4], [1.12, 5.63, 10.69], [7.46, 8.0, 10.9], [1.08, 1.94, 11.01], [1.2, 8.31, 12.0], [5.44, 0.09, 12.01], [6.73, 5.35, 12.23], [6.5, 1.95, 12.24], [3.81, 6.12, 12.3], [3.48, 1.27, 12.27], [4.82, 4.16, 12.5], [0.74, 4.21, 12.42], [0.89, 6.14, 13.6], [2.68, 3.88, 13.61], [0.85, 1.2, 13.87], [6.38, 8.03, 14.0], [7.02, 6.02, 14.28], [2.92, 1.86, 14.28], [2.93, 6.02, 14.28], [7.02, 1.86, 14.28], [7.67, 3.87, 14.56], [4.99, 5.37, 14.69], [3.16, 8.03, 14.94], [4.95, 1.94, 15.0], [5.1, 8.31, 16.08], [1.01, 8.31, 16.09], [2.39, 5.37, 16.28], [2.08, 1.94, 16.31], [7.62, 6.1, 16.34], [7.3, 1.2, 16.37], [0.49, 4.15, 16.56], [4.6, 4.15, 16.57], [4.75, 6.1, 17.65], [6.54, 3.87, 17.71], [4.7, 1.2, 17.96], [2.03, 8.03, 18.09], [2.67, 6.02, 18.37], [6.77, 1.86, 18.37], [6.78, 6.02, 18.37], [2.67, 1.86, 18.37], [3.32, 3.87, 18.65], [0.64, 5.37, 18.78], [7.01, 8.03, 19.03], [0.6, 1.94, 19.09], [0.75, 8.31, 20.17], [4.86, 8.31, 20.18], [6.24, 5.37, 20.37], [5.93, 1.94, 20.4], [3.27, 6.1, 20.44], [2.95, 1.2, 20.46], [4.34, 4.15, 20.65], [0.25, 4.15, 20.66], [0.4, 6.1, 21.74], [2.19, 3.87, 21.8], [0.35, 1.2, 22.06], [5.88, 8.03, 22.19], [6.52, 6.02, 22.46], [2.42, 1.86, 22.46], [2.43, 6.02, 22.46], [6.52, 1.86, 22.47], [7.17, 3.87, 22.74], [4.49, 5.37, 22.87], [2.64, 8.06, 23.12], [4.45, 1.98, 23.15], [4.63, 0.12, 24.39], [0.49, 8.31, 24.26], [1.86, 5.55, 24.49], [1.52, 1.96, 24.49], [7.15, 6.16, 24.48], [6.75, 1.17, 24.53], [8.2, 4.22, 24.63], [4.05, 4.12, 24.64], [4.25, 5.97, 25.82], [6.09, 3.83, 25.31], [4.15, 1.56, 26.08], [1.56, 8.14, 26.5], [2.23, 6.09, 26.62], [6.17, 2.07, 26.59], [6.22, 5.83, 26.55], [2.06, 1.9, 26.55], [2.59, 3.89, 26.99], [0.1, 5.97, 27.12], [6.34, 7.98, 27.0], [8.15, 1.79, 27.3], [8.12, 8.0, 28.05], [5.71, 3.98, 27.77], [3.24, 6.22, 28.56], [3.87, 4.24, 28.67], [3.75, 3.94, 52.6], [6.89, 2.96, 52.58], [1.71, 0.79, 51.71], [5.89, 0.88, 51.71], [3.77, 1.95, 51.18], [0.66, 2.94, 51.17], [2.68, 5.05, 49.57], [5.79, 4.05, 49.57], [3.73, 7.14, 48.85], [3.73, 2.98, 48.85], [4.79, 0.9, 48.11], [1.68, 1.9, 48.11], [3.73, 3.96, 46.57], [6.86, 2.98, 46.57], [1.69, 0.9, 45.84], [5.78, 0.9, 45.84], [3.74, 1.99, 45.11], [0.61, 2.98, 45.11], [2.66, 5.06, 43.56], [5.79, 4.07, 43.57], [3.74, 7.14, 42.84], [3.74, 2.97, 42.83], [4.81, 0.89, 42.1], [1.68, 1.88, 42.1], [3.73, 3.96, 40.56], [6.86, 2.98, 40.56], [1.69, 0.9, 39.83], [5.78, 0.9, 39.83], [3.74, 1.99, 39.1], [0.61, 2.98, 39.1], [2.66, 5.06, 37.55], [5.79, 4.07, 37.56], [3.74, 7.14, 36.82], [3.74, 2.97, 36.82], [4.81, 0.89, 36.09], [1.68, 1.88, 36.09], [3.74, 3.96, 34.57], [6.85, 2.97, 34.56], [1.7, 0.88, 33.82], [5.79, 0.89, 33.82], [3.75, 1.96, 33.12], [0.63, 2.96, 33.1], [2.68, 5.02, 31.59], [5.85, 4.04, 31.56], [3.81, 7.06, 30.83], [3.76, 2.92, 30.92], [4.85, 0.88, 30.04], [1.71, 1.86, 30.12], [7.85, 8.1, 52.6], [2.79, 7.12, 52.58], [5.81, 4.95, 51.71], [1.79, 5.04, 51.71], [7.87, 6.11, 51.18], [4.76, 7.1, 51.17], [6.78, 0.89, 49.57], [1.69, 8.21, 49.57], [7.83, 2.98, 48.85], [7.83, 7.14, 48.85], [0.69, 5.06, 48.11], [5.78, 6.06, 48.11], [7.83, 8.12, 46.57], [2.76, 7.14, 46.57], [5.78, 5.06, 45.84], [1.68, 5.06, 45.84], [7.84, 6.15, 45.11], [4.71, 7.14, 45.11], [6.76, 0.9, 43.56], [1.69, -0.09, 43.57], [7.84, 2.98, 42.84], [7.84, 7.14, 42.83], [0.71, 5.06, 42.1], [5.78, 6.04, 42.1], [7.83, 8.12, 40.56], [2.76, 7.14, 40.56], [5.78, 5.06, 39.83], [1.68, 5.06, 39.83], [7.84, 6.15, 39.1], [4.71, 7.14, 39.1], [6.76, 0.9, 37.55], [1.69, -0.09, 37.56], [7.84, 2.98, 36.82], [7.84, 7.14, 36.82], [0.71, 5.06, 36.09], [5.78, 6.04, 36.09], [7.84, 8.12, 34.55], [2.77, 7.13, 34.55], [5.79, 5.06, 33.82], [1.69, 5.06, 33.84], [7.85, 6.15, 33.09], [4.72, 7.14, 33.05], [6.79, 0.86, 31.53], [1.76, 8.19, 31.52], [7.91, 2.95, 30.94], [7.91, 7.09, 30.89], [0.74, 5.02, 30.13], [5.86, 6.06, 30.14]], "largest_force_eV_per_A": 0.053}, "notes_on_the_results": {"warnings": ["BiInO₃'s bare levels, and so the dipole, are those of its partly filled plane, and may be far from a real surface's. So may the line-up, where the crystals hardly bond.", "The joined cell has rearranged, moving an atom of O in BiInO₃ by 1.6 Å, and another search could end elsewhere.", "The comparison with measurements had no search of the whole zone, and took every spin–orbit shift from r²SCAN, so it doesn't test how the edges of BiInO₃ are found here."]}, "run_times": ["structure search with the learned potential PET-MAD and D3 (196 atoms): 887 s on 16 vCPUs (AMD EPYC).", "r²SCAN+rVV10 potentials and edges of a bulk crystal in our DFT code, 2 runs (12 to 20 atoms): 6 to 10 s each on 16 vCPUs (AMD EPYC).", "HSE06 band edges of a bulk crystal in our DFT code (20 atoms): 13 s on 60 vCPUs (AMD EPYC).", "HSE06 band edges of a bulk crystal in our DFT code (12 atoms): 13 s on 16 vCPUs (AMD EPYC).", "r²SCAN+rVV10 relaxation of a slab in our DFT code, 7 runs (96 to 196 atoms): 51 to 1,079 s each on 16 vCPUs (AMD EPYC, Intel Xeon).", "r²SCAN+rVV10 single point of a slab in our DFT code, 3 runs (196 atoms): 344 to 418 s each on 60 vCPUs (AMD EPYC).", "r²SCAN+rVV10 single point of a slab in our DFT code, 4 runs (96 to 100 atoms): 132 to 190 s each on 16 vCPUs (AMD EPYC, Intel Xeon).", "HSE06 band edges of BiInO₃, at listed points and over the zone, in our DFT code (20 atoms): 39 s on 16 vCPUs (Intel Xeon).", "HSE06 band edges of BiInO₃ over the zone, without and with spin–orbit coupling, each started from r²SCAN, in our DFT code (20 atoms): 426 s on 16 vCPUs (Intel Xeon).", "HSE06 band edges of RuSe₂, at listed points and over the zone, in our DFT code (12 atoms): 18 s on 16 vCPUs (AMD EPYC)."]}